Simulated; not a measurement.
{"formula": "Zr4Ni7Ge6", "space_group": "Im-3m", "property": "Bader charges", "method": {"name": "r²SCAN, with Bader's analysis of the density", "program": "our DFT code", "known_error": "In our tests on over 100 crystals, our DFT code's and VASP's mean charges of an element differed by 0.01 e in the median, and by about 0.3 e at most, in perchlorates, where our DFT code's match a calculation with all the electrons."}, "notes": ["Sites are numbered by element in the order of the structure's list, and are given only where an element's atoms differ by 0.05 e or more.", "A Bader charge is not an oxidation state: in a salt it's usually smaller, and in an alloy it also counts how the atoms share the space.", "Our own script averages the atoms' charges, and gives any maximum of the density on a bond between two like atoms of a non-metal or metalloid to those atoms.", "Electrons between the atoms, as in an electride, count as an atom's unless the density has a maximum there."], "caution": "The crystal's structure or ground state is in some doubt; see the notes after the results.", "values": {"mean_charges_e": {"Zr": 1.62, "Ni": -0.43, "Ge": -0.58}, "charges_of_unlike_sites_e": {"Ni1": -0.21, "Ni2": -0.47}, "mean_basin_volumes_Å3": {"Zr": 13.4, "Ni": 13.1, "Ge": 16.9}}, "structure": {"cell": {"a": 7.899}, "sites": [["Zr", "8c", 0.25, 0.25, 0.25], ["Ni", "2a", 0, 0, 0], ["Ni", "12d", 0.25, 0, 0.5], ["Ge", "12e", 0.3174, 0, 0]], "relaxed_in": "r²SCAN", "starting_structure": "a guess, made by putting other elements into another crystal's structure, and relaxing or resizing it with learned potentials"}, "ground_state": {"method": "r²SCAN", "program": "our DFT code", "energy_above_hull_meV_per_atom": 60, "magnetic_order": "ferromagnetic"}, "notes_on_the_results": {"notes": ["The remaining notes are on the crystal's structure and ground state.", "DFT often gives a metal weak moments that the real one lacks, so this one's may not be real."]}, "run_times": {"this_property": ["Our DFT code, r²SCAN single point with Bader charges (17 atoms, 8×8×8 k-mesh, spin-polarised): 65 s on 16 vCPUs (Intel Xeon)."]}}